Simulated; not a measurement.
{"series": "Ideal strengths of rock-salt ScN", "what_changes": "the load", "about": "These values are gathered from the members' own records, and the series may have further members that aren't given here. A pair of members is compared in the methods that have both. The methods disagree on it if two put it in opposite orders, each by more than any stated margin, and it's otherwise too close to tell if one is within that margin. Signs are counted likewise. A percentage is null where the mean size is within the margin. Agreement between methods doesn't show that they're right.", "quantities": [{"quantity": "the peak stress, in GPa", "methods_and_checks": [{"for": ["tension along [1 0 0]", "tension along [1 1 0]", "tension along [1 1 1]"], "about": "The ideal strength is the first peak of the true stress against the engineering strain, along a path that keeps the cell's periodicity and the symmetry that the load leaves. It is an upper bound for a crystal with no defects, and real ones usually fail far below it. Each functional followed its own path in VASP 6.6.1 (a patched build), but any value of HSE06's is an estimate from a single point. On the cases calculated so far, the main method missed its check against published measurements, most of them taken from abstracts or at second hand: the limit in tension should be at least the strength of the best whiskers, nanowires and sheets, and was 2.4 times that at the median of 31 axes. But it was over 10% below in 5, mostly fcc metals along [1 1 0], whose measurements are themselves doubtful. Over all, the order was right in 84% of the pairs whose measurements differ by over 30%."}, {"for": ["shear on (0 0 1) along [1 1 0]", "shear on (1 1 0) along [1 -1 0]", "shear on (1 1 1) along [1 1 -2]"], "about": "The ideal strength is the first peak of the true stress against the engineering strain, along a path that keeps the cell's periodicity and the symmetry that the load leaves. It is an upper bound for a crystal with no defects, and real ones usually fail far below it. Each functional followed its own path in VASP 6.6.1 (a patched build), but any value of HSE06's is an estimate from a single point. On the cases calculated so far, the main method missed its check against published measurements, most of them taken from abstracts or at second hand: a crystal's lowest limit in shear differed from the stress at an indenter's first pop-in by 38% (1.9 GPa) at the median of 22 crystals, and was the higher in 12, and the order was right in 83% of the pairs whose measurements differ by over 30%."}], "members": [{"member": "tension along [1 0 0]", "note": "In r²SCAN the path becomes unstable at about 4.6% strain and 12.9 GPa, which is 54% of its highest stress, by a soft phonon at q = (0, 1, 0). Beyond that the crystal would leave this path. It may fail there, or turn into a less symmetric form that carries more, which wasn't followed.", "r2SCAN": 24.1, "PBEsol": 24.7, "RPBE": 19.3, "HSE06": 23.4}, {"member": "tension along [1 1 0]", "note": "In r²SCAN the path becomes unstable at about 7.2% strain and 23.8 GPa, which is 50% of its highest stress, by a soft phonon at q = (0, 0, 1). Beyond that the crystal would leave this path. It may fail there, or turn into a less symmetric form that carries more, which wasn't followed.", "r2SCAN": 47.5, "PBEsol": 47.9, "RPBE": 39.7, "HSE06": 47.4}, {"member": "tension along [1 1 1]", "note": "In r²SCAN the path becomes unstable at about 7.9% strain and 32.6 GPa, which is 35% of its highest stress, by a soft phonon at q = (1, 0, 0). Beyond that the crystal would leave this path. It may fail there, or turn into a less symmetric form that carries more, which wasn't followed.", "r2SCAN": 92.7, "PBEsol": 89.0, "RPBE": 78.5, "HSE06": 98.8}, {"member": "shear on (0 0 1) along [1 1 0]", "note": "In r²SCAN the path becomes unstable at about 18.6% strain and 27.2 GPa, which is 91% of its highest stress, by a soft phonon at Γ. Beyond that the crystal would leave this path. It may fail there, or turn into a less symmetric form that carries more, which wasn't followed.", "r2SCAN": 29.9, "PBEsol": 28.9, "RPBE": 26.1, "HSE06": 30.6}, {"member": "shear on (1 1 0) along [1 -1 0]", "note": "In r²SCAN the path becomes unstable at about 5.3% strain and 7.81 GPa, which is 34% of its highest stress, by a soft phonon at q = (0, 0, 1). Beyond that the crystal would leave this path. It may fail there, or turn into a less symmetric form that carries more, which wasn't followed.", "r2SCAN": 23.1, "PBEsol": 23.8, "RPBE": 18.4, "HSE06": 22.5}, {"member": "shear on (1 1 1) along [1 1 -2]", "note": "In r²SCAN the path becomes unstable at about 9.2% strain and 15.0 GPa, which is 35% of its highest stress, by a soft phonon at q = (1, 0, 0). Beyond that the crystal would leave this path. It may fail there, or turn into a less symmetric form that carries more, which wasn't followed.", "r2SCAN": 42.7, "PBEsol": 43.3, "RPBE": 35.4, "HSE06": 42.4}], "agreement": {"margin": 0.2, "all methods": {"on_each_member's_sign": {"agree": 6, "disagree": 0}, "on_each_pair's_order": {"agree": 15, "disagree": 0}}, "PBEsol against r2SCAN": {"on_each_member's_sign": {"agree": 6, "disagree": 0}, "on_each_pair's_order": {"agree": 15, "disagree": 0}, "mean_difference": -0.4, "mean_absolute_difference_as_percent_of_the_mean_size": 2.7, "mean_absolute_difference_in_changes_between_members_as_percent_of_their_mean_size": 6.3}, "RPBE against r2SCAN": {"on_each_member's_sign": {"agree": 6, "disagree": 0}, "on_each_pair's_order": {"agree": 15, "disagree": 0}, "mean_difference": -7.1, "mean_absolute_difference_as_percent_of_the_mean_size": 16.4, "mean_absolute_difference_in_changes_between_members_as_percent_of_their_mean_size": 14.8}, "HSE06 against r2SCAN": {"on_each_member's_sign": {"agree": 6, "disagree": 0}, "on_each_pair's_order": {"agree": 15, "disagree": 0}, "mean_difference": 0.85, "mean_absolute_difference_as_percent_of_the_mean_size": 3.3, "mean_absolute_difference_in_changes_between_members_as_percent_of_their_mean_size": 8.8}}}, {"quantity": "the strain at the peak, in per cent", "methods_and_checks": [{"for": ["tension along [1 0 0]", "tension along [1 1 0]", "tension along [1 1 1]"], "about": "The ideal strength is the first peak of the true stress against the engineering strain, along a path that keeps the cell's periodicity and the symmetry that the load leaves. It is an upper bound for a crystal with no defects, and real ones usually fail far below it. Each functional followed its own path in VASP 6.6.1 (a patched build), but any value of HSE06's is an estimate from a single point. On the cases calculated so far, the main method missed its check against published measurements, most of them taken from abstracts or at second hand: the limit in tension should be at least the strength of the best whiskers, nanowires and sheets, and was 2.4 times that at the median of 31 axes. But it was over 10% below in 5, mostly fcc metals along [1 1 0], whose measurements are themselves doubtful. Over all, the order was right in 84% of the pairs whose measurements differ by over 30%."}, {"for": ["shear on (0 0 1) along [1 1 0]", "shear on (1 1 0) along [1 -1 0]", "shear on (1 1 1) along [1 1 -2]"], "about": "The ideal strength is the first peak of the true stress against the engineering strain, along a path that keeps the cell's periodicity and the symmetry that the load leaves. It is an upper bound for a crystal with no defects, and real ones usually fail far below it. Each functional followed its own path in VASP 6.6.1 (a patched build), but any value of HSE06's is an estimate from a single point. On the cases calculated so far, the main method missed its check against published measurements, most of them taken from abstracts or at second hand: a crystal's lowest limit in shear differed from the stress at an indenter's first pop-in by 38% (1.9 GPa) at the median of 22 crystals, and was the higher in 12, and the order was right in 83% of the pairs whose measurements differ by over 30%."}], "members": [{"member": "tension along [1 0 0]", "note": "In r²SCAN the path becomes unstable at about 4.6% strain and 12.9 GPa, which is 54% of its highest stress, by a soft phonon at q = (0, 1, 0). Beyond that the crystal would leave this path. It may fail there, or turn into a less symmetric form that carries more, which wasn't followed.", "r2SCAN": 20.0, "PBEsol": 20.0, "RPBE": 17.5}, {"member": "tension along [1 1 0]", "note": "In r²SCAN the path becomes unstable at about 7.2% strain and 23.8 GPa, which is 50% of its highest stress, by a soft phonon at q = (0, 0, 1). Beyond that the crystal would leave this path. It may fail there, or turn into a less symmetric form that carries more, which wasn't followed.", "r2SCAN": 30.0, "PBEsol": 30.0, "RPBE": 27.5}, {"member": "tension along [1 1 1]", "note": "In r²SCAN the path becomes unstable at about 7.9% strain and 32.6 GPa, which is 35% of its highest stress, by a soft phonon at q = (1, 0, 0). Beyond that the crystal would leave this path. It may fail there, or turn into a less symmetric form that carries more, which wasn't followed.", "r2SCAN": 37.5, "PBEsol": 37.5, "RPBE": 37.5}, {"member": "shear on (0 0 1) along [1 1 0]", "note": "In r²SCAN the path becomes unstable at about 18.6% strain and 27.2 GPa, which is 91% of its highest stress, by a soft phonon at Γ. Beyond that the crystal would leave this path. It may fail there, or turn into a less symmetric form that carries more, which wasn't followed.", "r2SCAN": 24.5, "PBEsol": 24.5, "RPBE": 24.5}, {"member": "shear on (1 1 0) along [1 -1 0]", "note": "In r²SCAN the path becomes unstable at about 5.3% strain and 7.81 GPa, which is 34% of its highest stress, by a soft phonon at q = (0, 0, 1). Beyond that the crystal would leave this path. It may fail there, or turn into a less symmetric form that carries more, which wasn't followed.", "r2SCAN": 28.0, "PBEsol": 28.0, "RPBE": 24.5}, {"member": "shear on (1 1 1) along [1 1 -2]", "note": "In r²SCAN the path becomes unstable at about 9.2% strain and 15.0 GPa, which is 35% of its highest stress, by a soft phonon at q = (1, 0, 0). Beyond that the crystal would leave this path. It may fail there, or turn into a less symmetric form that carries more, which wasn't followed.", "r2SCAN": 42.0, "PBEsol": 42.0, "RPBE": 42.0}], "agreement": {"margin": 2.0, "all methods": {"on_each_member's_sign": {"agree": 6, "disagree": 0}, "on_each_pair's_order": {"agree": 13, "disagree": 0, "too_close_to_tell": 2}}, "PBEsol against r2SCAN": {"on_each_member's_sign": {"agree": 6, "disagree": 0}, "on_each_pair's_order": {"agree": 14, "disagree": 0, "too_close_to_tell": 1}, "mean_difference": 0.0, "mean_absolute_difference_as_percent_of_the_mean_size": 0.0, "mean_absolute_difference_in_changes_between_members_as_percent_of_their_mean_size": 0.0}, "RPBE against r2SCAN": {"on_each_member's_sign": {"agree": 6, "disagree": 0}, "on_each_pair's_order": {"agree": 13, "disagree": 0, "too_close_to_tell": 2}, "mean_difference": -1.42, "mean_absolute_difference_as_percent_of_the_mean_size": 4.7, "mean_absolute_difference_in_changes_between_members_as_percent_of_their_mean_size": 18.2}}}]}